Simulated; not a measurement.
{"title": "Diffusion of Na through Ta₂N, as an interstitial", "series": ["Guests in Ta₂N, between the sites", "Na in conducting nitrides, between the sites"], "method": "Plane-wave PAW DFT in our DFT code, in a neutral periodic cell of the ideal crystal, of fixed size, at 0 K, with no zero-point energy or spin–orbit coupling. The learned potential PET-OMat-S 1.0 proposed starting structures, and gives none of the values. r²SCAN relaxed them with quicker settings: a 2×2×2 k-mesh, a smearing of 0.2 eV, coarser grids, larger cores for a host's late metals, and plane waves that fade out around 390 eV. r²SCAN's energies are single points at those structures, on a 6×6×6 mesh (interpolated from a coarser one) with that cutoff at 510 eV and a search for lower electronic and magnetic states, and are extrapolated from a smearing of 0.1 eV to none. PBEsol, RPBE and optB86b-vdW gave single points on the coarse mesh, with spin only where r²SCAN has moments and with those structures stretched to each one's own lattice, and take r²SCAN's correction for the mesh. Tantalum has 13 valence electrons.", "search": "The potential found 15 forms and tried 72 paths between them. r²SCAN then made 16 relaxations, screened the saddles that could matter by single points, and made 7 climbing-image elastic bands, from bent starts. No saddle's vibrations were calculated. The search lets the guest push out a host atom that stays near, but adds no other defect to the ideal crystal. This is diffusion through the perfect lattice, while in a real film grain boundaries are often much faster.", "definitions": "The migration barrier is the highest saddle of the lowest path found on which the guest can travel without end, over the defect's lowest form. The highest saddle over the guest's own element is the solution energy plus the barrier. The guest comes from body-centred cubic Na. A relaxation volume is by how much the defect would swell the crystal at a fixed shape (which the bulk modulus also assumes), and directions are on the conventional cell's three axes.", "known_errors": "Interstitials' barriers in compounds haven't been checked against measurements. In tests, a final mesh 1.6 times as dense moved 9 barriers by 0.01 eV on average (0.4% of their size, and 0.03 eV at most), and 21 vacancies' formation energies by 0.03 eV on average (1.4% of their size, and 0.13 eV at most). Cells of twice the size moved 14 barriers by 0.09 eV on average (3.0% of their size, and 0.39 eV at most), and 12 vacancies' formation energies by 0.07 eV on average (2.3% of their size, and 0.29 eV at most). VASP in our DFT code's place moved 7 barriers by 0.01 eV on average (0.3% of their size, and 0.02 eV at most), and 4 vacancies' formation energies by 0.01 eV on average (0.3% of their size, and 0.02 eV at most). The search can miss a lower path or form. Of 53 routes that a test searched again, twice as hard and with other potentials, 4 ended with a saddle or a resting form over 0.1 eV lower, and 2 with one that much higher, by up to 23% of the barrier. ", "host": {"name": "Ta₂N", "structure": "ε-Fe₂N type, a hexagonal metal with half its octahedral holes filled", "space_group": "P-31m (162)", "r²SCAN lattice constants, Å": [5.29, 5.29, 4.931], "r²SCAN bulk modulus, GPa": 298, "supercell": "108 sites, at least 11.67 Å from their images", "formation energy, eV per atom": {"r²SCAN": -1.03, "PBEsol": -1.06, "RPBE": -0.78, "optB86b-vdW": -1.03}, "r²SCAN mean Bader charges, e": {"Ta": 0.93, "N": -1.86}, "r²SCAN chemical potentials, in eV from the pure elements'": {"Ta-rich": {"Ta": 0.0, "N": -3.09}, "N-rich": {"Ta": -1.54, "N": 0.0}}}, "values": {"migration barrier, eV": {"r²SCAN": 0.65, "PBEsol": 0.68, "RPBE": 0.66, "optB86b-vdW": 0.73}, "solution energy, eV": {"r²SCAN": 8.72, "PBEsol": 8.73, "RPBE": 8.75, "optB86b-vdW": 8.44}, "highest saddle over the guest's own element, eV": {"r²SCAN": 9.37, "PBEsol": 9.42, "RPBE": 9.4, "optB86b-vdW": 9.17}, "directions": "That barrier is for travel within the (0 0 1) plane or any equivalent.", "migration barrier in all three dimensions, eV": {"r²SCAN": 1.1, "PBEsol": 1.36, "RPBE": 1.14, "optB86b-vdW": 1.31}, "agreement": "r²SCAN, PBEsol, RPBE and optB86b-vdW put the migration barrier from 0.65 to 0.73 eV, a spread of 12% of r²SCAN's value."}, "rates": {"about": "Each is log₁₀ of a rate in s⁻¹, as ν exp(−E/kT) with that functional's energy. ν is 2.4 THz, the frequency in a sine-shaped well of the limiting hop's r²SCAN height, length and mass. That leaves out the entropy and the number of equivalent hops, which can add two or more decades, and an error of 0.1 eV is 0.75 decades at 400 °C.", "one interstitial's passages over the highest saddle": {"100 °C": {"r²SCAN": 3.6, "PBEsol": 3.2, "RPBE": 3.5, "optB86b-vdW": 2.5}, "400 °C": {"r²SCAN": 7.5, "PBEsol": 7.3, "RPBE": 7.5, "optB86b-vdW": 6.9}, "800 °C": {"r²SCAN": 9.3, "PBEsol": 9.2, "RPBE": 9.3, "optB86b-vdW": 8.9}}}, "the lowest form, in r²SCAN": {"form": "The guest lies off the sites, 1.83 Å from the nearest.", "guest's nearest atoms' distances, Å": {"Ta": [2.31, 2.35, 2.35, 2.67, 2.67, 2.67], "N": [2.38, 2.49, 2.49, 2.69]}, "guest's Bader charge, e": 0.65, "guest's Bader volume, Å³": 5.7, "guest's moment, μB": 0.0, "relaxation volume, Å³": 12.6, "atoms around the guest (x y z from it, Å)": "Ta 0.76 -1.32 1.73; Ta -1.50 -1.20 -1.36; Ta 1.79 0.70 -1.36; N -0.28 0.49 -2.31; N -0.29 -2.47 0.13; N 2.28 -0.98 0.13; Ta 0.62 2.12 1.49; Ta -2.15 0.52 1.49; Ta -1.20 2.08 -1.17; N -0.28 0.48 2.63; Ta 1.46 -2.52 -1.08; N -2.98 -1.02 0.17; N 2.37 2.07 0.17"}, "the highest saddle, in r²SCAN": {"on a hop in which": "the guest moves 3.2 Å", "guest's nearest atoms' distances, Å": {"Ta": [2.17, 2.31, 2.37, 2.65], "N": [2.34, 2.45, 2.75]}, "guest's Bader charge, e": 0.66, "guest's Bader volume, Å³": 5.8, "guest's moment, μB": 0.0, "relaxation volume, Å³": 14.9, "atoms around the guest (x y z from it, Å)": "Ta 1.21 -1.29 1.25; Ta -0.16 1.02 -2.06; N -0.86 -0.81 2.02; Ta -2.04 0.87 0.84; N -0.91 2.24 -0.41; Ta 0.85 2.39 0.79; N 1.72 0.69 2.03; Ta 0.00 -2.31 -1.65; Ta -1.78 -2.29 0.82; N 1.78 -2.40 -0.46; Ta 2.56 -0.78 -1.61; N -0.92 -0.78 -2.95; Ta -2.65 -0.78 -1.65; Ta -0.06 0.76 3.23"}, "path": {"about": "Energies here are r²SCAN's with the quicker settings, over form A, which is the lowest with the final ones. These hops can be repeated without end, and each round advances the guest by 2.65 Å along [0 1 0] on average.", "forms": {"A": {"energy, eV": 0.0, "form": "The guest lies off the sites, 1.83 Å from the nearest."}, "B": {"energy, eV": 0.42, "form": "The guest lies off the sites, 2.04 Å from the nearest."}}, "hops": [{"from": "B", "to": "B", "in which": "the guest moves 3.2 Å", "top, eV": 0.7}]}, "run_times": ["r²SCAN relaxation of the perfect supercell, in our DFT code (108 atoms): 62 s on 16 vCPUs (AMD EPYC).", "r²SCAN single points at the full cutoff, on the fine mesh with a search for lower electronic states, and on the coarse mesh, in our DFT code, 4 runs (108 to 109 atoms): 356 to 441 s each on 32 vCPUs (AMD EPYC, Intel Xeon).", "single points in PBEsol, RPBE, optB86b-vdW, in our DFT code, 2 runs (108 to 109 atoms): 112 to 619 s each on 8 vCPUs (AMD EPYC).", "relaxations of a reference crystal or molecule in each functional, in our DFT code, 8 runs (1 to 9 atoms): 5 to 60 s each on 8 vCPUs (AMD EPYC).", "a search for forms and paths with the learned potential PET-OMat-S 1.0, which only proposes structures (109 atoms): 993 s on 8 vCPUs (Intel Xeon).", "a stretch of the search for the lowest path, which is many r²SCAN relaxations and elastic bands, in our DFT code, 3 runs (109 atoms): 2 to 3,193 s each on 16 vCPUs (AMD EPYC)."]}